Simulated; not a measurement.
{"formula": "InTaF6", "space_group": "P1", "property": "effective masses", "method": {"name": "r²SCAN without spin–orbit coupling or phonons, as the bare bands' conductivity masses, averaged over each edge's carriers at 300 K", "program": "The DFT code and BoltzTraP2 26.3.1"}, "notes": ["A carrier's mass is the harmonic mean over directions.", "The distance to the next band is the least at one k-point, among the states within 0.1 eV of the edge.", "Spin–orbit coupling on its heavy atoms can change the masses markedly.", "Coordinates of k are in the reciprocal axes of the conventional cell.", "The remaining notes are on the crystal's structure and ground state.", "The gap of a halide in r²SCAN is typically 25 to 35% too narrow, by our tests.", "With spin–orbit coupling a gap in r²SCAN is usually too narrow, so it needn't be nearer the real one than the gap without."], "caution": "Some of these results are doubtful; see the notes after them.", "values": {"electron_mass_mₑ": 6.1, "electron_masses_by_direction_mₑ": {"at 19° from [1−1−1]": 5.1, "at 10° from [01−1]": 5.3, "at 2° from [111]": 9.8}, "electron_density_of_states_mass_mₑ": 11, "effective_density_of_conduction_states_at_300_K_per_cm3": 8.9e+20, "conduction_bottom_at": "zone-boundary point k = (0, 0.5, 0)", "distance_to_the_next_conduction_band_eV": 0.0, "hole_mass_mₑ": 1.8, "hole_masses_by_direction_mₑ": {"at 10° from [1−10]": 1.7, "at 20° from [01−1]": 1.7, "at 3° from [111]": 2.3}, "hole_density_of_states_mass_mₑ": 1.7, "effective_density_of_valence_states_at_300_K_per_cm3": 5.4e+19, "valence_top_at": "zone-boundary point k = (0.5, 0.5, −0.5)", "distance_to_the_next_valence_band_eV": 2.9}, "structure": {"cell": {"a": 5.101, "b": 5.101, "c": 5.106, "alpha": 95.93, "beta": 95.88, "gamma": 95.68}, "sites": [["In", "1a", 0, 0, 0], ["Ta", "1a", 0.5097, 0.5145, 0.4759], ["F", "1a", 0.1985, 0.3135, 0.5531], ["F", "1a", 0.3128, 0.6034, 0.1644], ["F", "1a", 0.4264, 0.8262, 0.6745], ["F", "1a", 0.597, 0.2031, 0.2762], ["F", "1a", 0.7113, 0.4345, 0.787], ["F", "1a", 0.8211, 0.7119, 0.3859]], "relaxed_in": "r²SCAN", "starting_structure": "a guess, made by putting other elements into another crystal's structure, and relaxing or resizing it with learned potentials"}, "ground_state": {"method": "r²SCAN", "program": "dft", "energy_above_hull_meV_per_atom": 0, "magnetic_order": "none"}, "notes_on_the_results": {"on_the_method": {"known_error": "We have no test on bands as narrow as its electrons', whose masses depend strongly on the functional, and whose real carriers often hop as small polarons, while in our tests the holes' masses of nine semiconductors were 13% off HSE06's."}}, "run_times": {"this_property": ["r²SCAN single point with band energies, 4 runs (8 atoms, 90 k-points): from 11 s (bands at 220 k-points) to 13 s (bands at 320 k-points) on 16 vCPUs (AMD EPYC), summing to 48 s.", "r²SCAN single point with band energies (8 atoms, 90 k-points, bands at 100 k-points): 23 s on 4 vCPUs (AMD EPYC).", "BoltzTraP2, band interpolation and Boltzmann transport (8 atoms, 4 bands, 583 irreducible k-points): 15 s on 4 vCPUs (AMD EPYC).", "Together these used 15 vCPU-minutes."]}}